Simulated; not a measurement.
{"reaction": "GeH4 + N2H4 → GeH3NHNH2 + H2", "what": "Protolysis in the gas: the NH2NH of N2H4 takes the place of H on Ge, and that leaves with its H.", "about": "One reaction of two uncharged molecules in the gas. The first is a precursor for atomic layer or chemical vapour deposition, a fragment of one or the product of its earlier exchanges, and the other a co-reactant, etchant, by-product or radical that it may meet. Such reactions run where doses overlap, and are only analogues of those on a surface. The reaction was listed by rule, so the same pair may react faster in another way, and its molecules may never have been made. Each is taken as a monomer, though some, such as BH3 and many of Al's, dimerise. Formulas show which atoms are joined, and no multiple bonds.", "method": {"program": "PySCF 2.15.1, in Gaussian basis sets with density fitting. Elements beyond Kr have scalar-relativistic core potentials, and lighter ones no relativity.", "search": "The learned potential OrbMol-v2 searched each molecule's shapes, conformers and spins. It sought the path from random guesses with the bonds half made, and by drawing the free molecules together, and followed each saddle down on both sides. Isomers of one complex are taken to interconvert freely.", "structures": "The lowest few forms of each molecule and the lowest path's saddles were relaxed in ωB97X-D3(BJ), in def2-TZVP with def2-SVP on C and H. So were that path's intermediates, and the reactants' complex and the deepest one where the potential binds them by over 34 kJ/mol, in one whole spin. That functional also gave the harmonic vibrations (by finite differences), the dipoles, the Mayer bond orders and the Hirshfeld charges, whose free atoms are spherical, spin-restricted Hartree–Fock ones.", "energies": "Single points on those structures in def2-TZVPD, with no counterpoise correction. ωB97M-V is the main method, and each molecule has the spin that is lowest in it. Open shells are unrestricted, and so is a singlet saddle, pair's complex or molecule with a partly filled d shell, where ωB97X-D3(BJ) finds that lower. Those states were tested for stability only in that functional, from which the others start. The d⁰ molecules of Cr, Ru and Os were tested too, unless a doubt says otherwise, but are taken as open shells only where all four functionals prefer that by 8 kJ/mol or more, since exact exchange favours it. Other singlet molecules are restricted and untested. r²SCAN has no exact exchange, and usually puts barriers too low. Spin–orbit coupling is left out, but for the levels of free O, OH and halogen atoms, which are from separate first-order PBE0 runs in our DFT code.", "CCSD(T)": "On restricted Hartree–Fock orbitals with a frozen core, in def2-TZVPP, plus MP2's change on going to def2-QZVPP. It isn't extrapolated to a complete basis. Transition metals' outer s and p shells, and the d shells of Ga to Br and In to I, are correlated in these valence bases with no counterpoise correction, which overbinds their saddles and complexes (by up to 26 kJ/mol, or 39%, in a few tests in MP2).", "thermal_terms": "Ideal gases at 1 bar, of rigid rotors with unscaled harmonic vibrations, each in one conformer. The entropy of modes under about 100 cm⁻¹ is damped by Grimme's formula. All the methods share these terms.", "rates": "Transition-state theory from the free reactants over each saddle, with Eckart's tunnelling. That is in series with their meeting, as hard spheres 5 Å across, and with the products' parting, by detailed balance with such a meeting (or for a single product, with its falling apart at kT/h). They're forward rates, in the limit of high pressure, with any complex in a steady state. An error of 10 kJ/mol changes one eightfold at 300 °C. The shared entropies' error can be tenfold too, and isn't in the spread."}, "known_errors": ["Against measurements on small molecules, ωB97M-V missed three of our five marks. Its reaction enthalpies are off by 7 kJ/mol on average (8%) in 27 cases with no transition metal, which passed, and by 20 (24%) in 14 with one, which missed. Its 16 rates of abstraction are off threefold on average, which passed. Its 12 other rates are off twentyfold, and their changes between like cases by 106%, which missed. The worst are its only two of transition metals: Ti(NMe2)4 with NH3 is ten million times too slow, for no known reason, and Fe(CO)4 with H2, which changes spin, 20,000 times too fast. Its 20 activation energies are off by 7 kJ/mol (42%), which missed. In that order CCSD(T), which lacks that Ti case, is off by 6%, 16%, elevenfold, eightfold and 21%. Four more cases have no calculated rate. Nearly all the rates are of silanes and germanes, and none is of Mo, W, Ru, Rh or Ir, nor of an exchange between centres, a silylation, an addition to an oxo or a transfer of O.", "In 47 random cases with a rate, most of them small, a separate search from other random starts gave one over ten times higher in 1 (2%), by 300,000 times, and over ten times lower in 2.", "DFT refines only the potential's lowest saddle for a stage, unless that fails. "], "molecules": {"GeH4": {"spin": "singlet", "reacting_bonds": ["Ge–H 1.53 Å, order 0.96"], "charges_e": ["Ge +0.24"], "dipole_D": 0.0, "symmetry_number": 12}, "N2H4": {"spin": "singlet", "reacting_bonds": ["H–N 1.02 Å, order 0.99"], "dipole_D": 2.04, "symmetry_number": 2}, "GeH3NHNH2": {"spin": "singlet", "reacting_bonds": ["Ge–N 1.84 Å, order 1.00; summed over that group's 2 donor atoms, 1.03"], "charges_e": ["Ge +0.33"], "dipole_D": 1.9, "symmetry_number": 1}, "H2": {"spin": "singlet", "reacting_bonds": ["H–H 0.76 Å, order 1.00"], "dipole_D": 0.0, "symmetry_number": 2}}, "reaction_enthalpy_at_298_K_kJ_mol": {"ωB97M-V": 12.7, "PW6B95-D3(BJ)": 13.4, "PBE0-D3(BJ)": 16.0, "r²SCAN-D4": 9.9, "CCSD(T)": 10.4, "range": "6.1 kJ/mol, 49% of their mean size", "signs": "agree"}, "of_which_zero_point_kJ_mol": -17.5, "reaction_entropy_at_298_K_J_mol_K": -13.5, "ωB97M-V_reaction_free_energy_at_1_bar_kJ_mol": {"100 °C": 17.6, "200 °C": 18.3, "300 °C": 18.6, "400 °C": 18.5}, "paths": [{"whole_spin": "singlet", "tries": 216, "path": "The lowest found. A lower one may exist.", "stages": [{"saddle_between": "the reactants' complex and the products' complex, by descents in DFT", "imaginary_mode_cm-1": "1384i", "enthalpy_over_the_free_reactants_at_298_K_kJ_mol": {"ωB97M-V": 195.2, "PW6B95-D3(BJ)": 194.2, "PBE0-D3(BJ)": 180.5, "r²SCAN-D4": 176.3, "CCSD(T)": 200.5, "range": "24.2 kJ/mol, 13% of their mean size", "signs": "agree"}, "of_which_zero_point_kJ_mol": -8.6, "entropy_at_298_K_J_mol_K": -129.4, "parting": ["Ge–H 2.07 Å, order 0.44", "H–N 1.18 Å, order 0.53"], "forming": ["Ge–N 1.99 Å, order 0.66; summed over that group's 2 donor atoms, 0.69", "H–H 1.19 Å, order 0.47"], "other_bonds_between_the_two": ["Ge–H 2.12 Å, order 0.13"], "charge_on_the_first_reactants_atoms_e": -0.15, "structure_Å": "Ge 0.00 0.00 0.00; H 0.43 0.41 -1.41; H 1.75 -1.11 0.02; H 0.57 0.78 1.19; H -1.55 0.28 0.05; N -1.17 -2.61 -0.81; H -0.66 -2.70 -1.68; H -1.95 -1.99 -0.99; N -0.28 -1.97 0.12; H -0.50 -2.30 1.05; H 0.89 -1.93 -0.02"}]}], "rates": {"°C": [100, 200, 300, 400], "log10_rate_constant_cm3_per_molecule_and_s": {"ωB97M-V": [-39.8, -34.2, -30.4, -27.6], "PW6B95-D3(BJ)": [-39.7, -34.0, -30.3, -27.6], "PBE0-D3(BJ)": [-37.8, -32.5, -29.0, -26.5], "r²SCAN-D4": [-37.2, -32.1, -28.6, -26.2], "CCSD(T)": [-40.5, -34.7, -30.8, -28.0], "range": [3.3, 2.6, 2.2, 1.8]}, "ωB97M-V_log10_chance_per_collision": [-30.5, -24.9, -21.1, -18.4], "ωB97M-V_limited_at_300_°C_by": "a saddle", "ωB97M-V_tunnelling_factor_at_the_highest_saddle": [4.9, 2.4, 1.8, 1.5]}, "run_times": ["search over shapes, conformers and spins, with the learned potential OrbMol-v2, 4 runs (2 to 9 atoms): 10 to 24 s each on 4 vCPUs (AMD EPYC, Intel Xeon).", "ωB97X-D3(BJ) relaxations and vibrations, and single points in four functionals, in PySCF, 4 runs (2 to 9 atoms): 8 to 227 s each on 4 vCPUs (AMD EPYC).", "search for a reaction's path, with the learned potential OrbMol-v2, 2 runs (11 atoms): 286 to 458 s each on 16 vCPUs (AMD EPYC).", "ωB97X-D3(BJ) saddle search and vibrations, and single points in four functionals, in PySCF (11 atoms): 562 s on 4 vCPUs (AMD EPYC).", "CCSD(T) in a triple-zeta basis, and MP2 in that and a quadruple-zeta one, in PySCF, 2 runs (9 to 11 atoms): 121 to 220 s each on 8 vCPUs (AMD EPYC).", "CCSD(T) in a triple-zeta basis, and MP2 in that and a quadruple-zeta one, in PySCF, 3 runs (2 to 6 atoms): 4 to 44 s each on 4 vCPUs (AMD EPYC)."]}